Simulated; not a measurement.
{"reaction": "RhF4I2 + HI → RhF3I3 + HF", "what": "Protolysis in the gas: the I of HI takes the place of F on Rh, and that leaves with its H.", "about": "One reaction of two uncharged molecules in the gas. The first is a precursor for atomic layer or chemical vapour deposition, a fragment of one or the product of its earlier exchanges, and the other a co-reactant, etchant, by-product or radical that it may meet. Such reactions run where doses overlap, and are only analogues of those on a surface. The reaction was listed by rule, so the same pair may react faster in another way, and its molecules may never have been made. Each is taken as a monomer, though some, such as BH3 and many of Al's, dimerise. Formulas show which atoms are joined, and no multiple bonds.", "method": {"program": "PySCF 2.15.1, in Gaussian basis sets with density fitting. Elements beyond Kr have scalar-relativistic core potentials, and lighter ones no relativity.", "search": "The learned potential OrbMol-v2 searched each molecule's shapes, conformers and spins. It sought the path from random guesses with the bonds half made, and by drawing the free molecules together, and followed each saddle down on both sides. Isomers of one complex are taken to interconvert freely.", "structures": "The lowest few forms of each molecule and the lowest path's saddles were relaxed in ωB97X-D3(BJ), in def2-TZVP with def2-SVP on C and H. So were that path's intermediates, and the reactants' complex and the deepest one where the potential binds them by over 34 kJ/mol, in one whole spin. That functional also gave the harmonic vibrations (by finite differences), the dipoles, the Mayer bond orders and the Hirshfeld charges, whose free atoms are spherical, spin-restricted Hartree–Fock ones."}, "no_result": "No minimum was found in which RhF3I3 stays as it's written. In ωB97X-D3(BJ) the lowest of its 8 starts relaxed to a form in which a new I–I bond has formed and a ligand has left the Rh. So no path was sought.", "run_times": ["search over shapes, conformers and spins, with the learned potential OrbMol-v2, 4 runs (2 to 7 atoms): 7 to 29 s each on 4 vCPUs (AMD EPYC, Intel Xeon).", "ωB97X-D3(BJ) relaxations and vibrations, and single points in four functionals, in PySCF, 2 runs (7 atoms): 8,823 to 10,880 s each on 16 vCPUs (AMD EPYC).", "ωB97X-D3(BJ) relaxations and vibrations, and single points in four functionals, in PySCF, 2 runs (2 atoms): 10 to 11 s each on 4 vCPUs (AMD EPYC)."]}